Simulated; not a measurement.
{"series": "Guests on sites of Al at the antiphase boundary on (1 1 0), with a shift of 1/2[1 -1 1] in B2 NiAl", "what_changes": "the guest", "about": "These values are gathered from the members' own records, and the series may have further members that aren't given here. A pair of members is compared in the methods that have both. The methods disagree on it if two put it in opposite orders, each by more than any stated margin, and it's otherwise too close to tell if one is within that margin. Signs are counted likewise. A percentage is null where the mean size is within the margin. Agreement between methods doesn't show that they're right.", "quantities": [{"quantity": "the segregation energy on the site nearest the fault's middle, in eV", "methods_and_checks": ["Each energy is against a site far from the fault, and is negative where the fault binds the guest. r²SCAN relaxed a member in the DFT code, with plane waves and PAW, and any other functional is a single point on that structure, scaled to its own volume but for HSE06 and TASK. These segregation energies haven't been checked against measurements."], "members": [{"member": "a vacancy of Al", "r2SCAN": -0.25, "PBEsol": -0.241, "RPBE": -0.195}, {"member": "Mg on a site of Al", "r2SCAN": 0.011, "PBEsol": 0.018, "RPBE": 0.025}, {"member": "Si on a site of Al", "r2SCAN": -0.187, "PBEsol": -0.185, "RPBE": -0.189}, {"member": "Sc on a site of Al", "r2SCAN": -0.136, "PBEsol": -0.117, "RPBE": -0.106}, {"member": "Ti on a site of Al", "r2SCAN": -0.112, "PBEsol": -0.098, "RPBE": -0.091}, {"member": "V on a site of Al", "r2SCAN": -0.147, "PBEsol": -0.147, "RPBE": -0.135}, {"member": "Cr on a site of Al", "r2SCAN": -0.096, "PBEsol": -0.094, "RPBE": -0.077}, {"member": "Mn on a site of Al", "r2SCAN": -0.073, "PBEsol": -0.08, "RPBE": -0.063}, {"member": "Fe on a site of Al", "r2SCAN": -0.111, "PBEsol": -0.127, "RPBE": -0.101}, {"member": "Co on a site of Al", "r2SCAN": -0.156, "PBEsol": -0.213, "RPBE": -0.208}, {"member": "Ni on a site of Al", "note": "The two farthest sites differ by 0.030 eV, or 14% of the largest energy near the fault, so the reference is that uncertain.", "r2SCAN": -0.216, "PBEsol": -0.191, "RPBE": -0.176}, {"member": "Cu on a site of Al", "r2SCAN": -0.137, "PBEsol": -0.122, "RPBE": -0.106}, {"member": "Ga on a site of Al", "r2SCAN": -0.123, "PBEsol": -0.123, "RPBE": -0.12}, {"member": "Ge on a site of Al", "r2SCAN": -0.306, "PBEsol": -0.299, "RPBE": -0.299}, {"member": "Zr on a site of Al", "r2SCAN": -0.286, "PBEsol": -0.251, "RPBE": -0.232}, {"member": "Nb on a site of Al", "r2SCAN": -0.281, "PBEsol": -0.25, "RPBE": -0.234}, {"member": "Mo on a site of Al", "r2SCAN": -0.375, "PBEsol": -0.341, "RPBE": -0.321}, {"member": "Ru on a site of Al", "note": "The two farthest sites differ by 0.029 eV, or 6% of the largest energy near the fault, so the reference is that uncertain.", "r2SCAN": -0.448, "PBEsol": -0.389, "RPBE": -0.371}, {"member": "Pd on a site of Al", "note": "The two farthest sites differ by 0.034 eV, or 12% of the largest energy near the fault, so the reference is that uncertain.", "r2SCAN": -0.29, "PBEsol": -0.238, "RPBE": -0.224}, {"member": "Hf on a site of Al", "r2SCAN": -0.193, "PBEsol": -0.169, "RPBE": -0.157}, {"member": "Ta on a site of Al", "r2SCAN": -0.198, "PBEsol": -0.175, "RPBE": -0.163}, {"member": "W on a site of Al", "r2SCAN": -0.283, "PBEsol": -0.26, "RPBE": -0.244}, {"member": "Pt on a site of Al", "note": "The two farthest sites differ by 0.040 eV, or 12% of the largest energy near the fault, so the reference is that uncertain.", "r2SCAN": -0.345, "PBEsol": -0.282, "RPBE": -0.272}], "agreement": {"margin": 0.01, "all methods": {"on_each_member's_sign": {"agree": 23, "disagree": 0}, "on_each_pair's_order": {"agree": 223, "disagree": 10, "too_close_to_tell": 20}}, "PBEsol against r2SCAN": {"on_each_member's_sign": {"agree": 23, "disagree": 0}, "on_each_pair's_order": {"agree": 225, "disagree": 5, "too_close_to_tell": 23}, "mean_difference": 0.0158, "mean_absolute_difference_as_percent_of_the_mean_size": 11.0, "mean_absolute_difference_in_changes_between_members_as_percent_of_their_mean_size": 22.4}, "RPBE against r2SCAN": {"on_each_member's_sign": {"agree": 23, "disagree": 0}, "on_each_pair's_order": {"agree": 228, "disagree": 10, "too_close_to_tell": 15}, "mean_difference": 0.0295, "mean_absolute_difference_as_percent_of_the_mean_size": 16.5, "mean_absolute_difference_in_changes_between_members_as_percent_of_their_mean_size": 25.7}}}, {"quantity": "the segregation energy on the next site, 3.0 Å from the fault's middle, in eV", "methods_and_checks": ["Each energy is against a site far from the fault, and is negative where the fault binds the guest. r²SCAN relaxed a member in the DFT code, with plane waves and PAW, and any other functional is a single point on that structure, scaled to its own volume but for HSE06 and TASK. These segregation energies haven't been checked against measurements."], "members": [{"member": "a vacancy of Al", "r2SCAN": 0.044, "PBEsol": 0.04, "RPBE": 0.039}, {"member": "Mg on a site of Al", "r2SCAN": 0.04, "PBEsol": 0.038, "RPBE": 0.039}, {"member": "Si on a site of Al", "r2SCAN": -0.028, "PBEsol": -0.025, "RPBE": -0.025}, {"member": "Sc on a site of Al", "r2SCAN": -0.039, "PBEsol": -0.042, "RPBE": -0.035}, {"member": "Ti on a site of Al", "r2SCAN": -0.109, "PBEsol": -0.105, "RPBE": -0.098}, {"member": "V on a site of Al", "r2SCAN": -0.137, "PBEsol": -0.128, "RPBE": -0.121}, {"member": "Cr on a site of Al", "r2SCAN": -0.036, "PBEsol": -0.073, "RPBE": -0.046}, {"member": "Mn on a site of Al", "r2SCAN": -0.015, "PBEsol": -0.043, "RPBE": -0.025}, {"member": "Fe on a site of Al", "r2SCAN": -0.054, "PBEsol": -0.055, "RPBE": -0.047}, {"member": "Co on a site of Al", "r2SCAN": -0.001, "PBEsol": -0.04, "RPBE": -0.032}, {"member": "Ni on a site of Al", "note": "The two farthest sites differ by 0.030 eV, or 14% of the largest energy near the fault, so the reference is that uncertain.", "r2SCAN": -0.009, "PBEsol": -0.009, "RPBE": -0.001}, {"member": "Cu on a site of Al", "r2SCAN": 0.028, "PBEsol": 0.024, "RPBE": 0.029}, {"member": "Ga on a site of Al", "r2SCAN": 0.011, "PBEsol": 0.009, "RPBE": 0.009}, {"member": "Ge on a site of Al", "r2SCAN": -0.007, "PBEsol": -0.009, "RPBE": -0.008}, {"member": "Zr on a site of Al", "r2SCAN": -0.095, "PBEsol": -0.094, "RPBE": -0.088}, {"member": "Nb on a site of Al", "r2SCAN": -0.141, "PBEsol": -0.134, "RPBE": -0.128}, {"member": "Mo on a site of Al", "r2SCAN": -0.142, "PBEsol": -0.135, "RPBE": -0.129}, {"member": "Ru on a site of Al", "note": "The two farthest sites differ by 0.029 eV, or 6% of the largest energy near the fault, so the reference is that uncertain.", "r2SCAN": -0.072, "PBEsol": -0.072, "RPBE": -0.06}, {"member": "Pd on a site of Al", "note": "The two farthest sites differ by 0.034 eV, or 12% of the largest energy near the fault, so the reference is that uncertain.", "r2SCAN": 0.043, "PBEsol": 0.034, "RPBE": 0.046}, {"member": "Hf on a site of Al", "r2SCAN": -0.094, "PBEsol": -0.092, "RPBE": -0.085}, {"member": "Ta on a site of Al", "r2SCAN": -0.144, "PBEsol": -0.137, "RPBE": -0.131}, {"member": "W on a site of Al", "r2SCAN": -0.158, "PBEsol": -0.149, "RPBE": -0.143}, {"member": "Pt on a site of Al", "note": "The two farthest sites differ by 0.040 eV, or 12% of the largest energy near the fault, so the reference is that uncertain.", "r2SCAN": 0.02, "PBEsol": 0.014, "RPBE": 0.027}], "agreement": {"margin": 0.01, "all methods": {"on_each_member's_sign": {"agree": 19, "disagree": 0, "too_close_to_tell": 4}, "on_each_pair's_order": {"agree": 221, "disagree": 3, "too_close_to_tell": 29}}, "PBEsol against r2SCAN": {"on_each_member's_sign": {"agree": 19, "disagree": 0, "too_close_to_tell": 4}, "on_each_pair's_order": {"agree": 226, "disagree": 3, "too_close_to_tell": 24}, "mean_difference": -0.00383, "mean_absolute_difference_as_percent_of_the_mean_size": 12.7, "mean_absolute_difference_in_changes_between_members_as_percent_of_their_mean_size": 16.4}, "RPBE against r2SCAN": {"on_each_member's_sign": {"agree": 19, "disagree": 0, "too_close_to_tell": 4}, "on_each_pair's_order": {"agree": 223, "disagree": 0, "too_close_to_tell": 30}, "mean_difference": 0.00357, "mean_absolute_difference_as_percent_of_the_mean_size": 13.8, "mean_absolute_difference_in_changes_between_members_as_percent_of_their_mean_size": 14.2}}}]}